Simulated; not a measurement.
{"material": "P6/mmm LaGa₂(10-12) on I-42d AgAlSe₂(101)", "family": "metals on semiconductors and insulators", "design": {"substrate": "AgAlSe2", "film": "LaGa2", "fit": 1}, "method": "One abrupt interface between two stoichiometric slabs in vacuum, at 0 K, with the film strained to the substrate. Indices are on the axes of each space group's standard setting. Each crystal was relaxed beforehand in r²SCAN+rVV10 in VASP. The learned potential PET-MAD ranked its faces and endings, and with D3 chose the arrangement, and but for magnetic metals and some other magnets set the film's thinning and inner displacements and each slab's far face, which DFT holds as they are. r²SCAN+rVV10 in our DFT code (PAW, 480 eV, dipole correction) relaxed up to 6 Å on each side of the interface, and the same atoms of each slab alone, for up to three pairs of endings. The values are those of the pair with the highest work of separation less the cost of its two cuts, which is the potential's less what the bare slabs gain in DFT. Band edges are those of the unstrained bulk crystals in HSE06, plus any spin–orbit shift from r²SCAN in VASP, lined up by the atoms' potentials in each slab's middle, and followed to the interface along any field there.", "check_against_measurements": {"summary": "The barriers were compared with published measurements on 249 pairs, whatever face was measured and with a pair's two barriers related by its measured gap, and were 0.45 eV off for electrons and 0.53 for holes (root mean square), with the largest misses on wide gaps. Their differences between two substrates under one metal beat predicting none, though for electrons only narrowly without the gaps of over 5 eV, but those between two metals on one substrate didn't: they were 0.44 eV off against 0.38, though 70% of those measured at 0.2 eV or more had the right sign. The works were compared with those of 62 pairs, mostly from liquid drops on ceramics or glass and then raised by 28% (the median by which the solid metals' calculated surface energies exceed their liquids' measured surface tensions), and were 0.76 J/m² too high on average, most of all on nitrides, SiC and diamond, and their differences were worse than predicting none (1.04 against 0.54 J/m²). The dipole is unchecked. Where two metals' barriers were calculated to differ by 0.65 eV or more, the measured difference was typically a third of that, so a ranking of metals is the calculation's, and may not hold in real contacts. The 25 electron barriers that were calculated at 0.6 eV or less, with 1.5 eV or more for holes, were 0.5 eV too low on average. About a fifth of the library was added after this comparison: most of its magnets, ordered alloys and semimetals, every crystal of over 24 atoms, and those with Pr, Nd or a noble gas. Eleven electron barriers with those metals, seven of them Cr's, were then 0.77 eV off, or 0.43 without Cr on BN, which was 2.2 eV too low. Three more were stopped unfinished.", "properties": {"electron barrier": {"bar": "missed, with an error in a change of substrate of 0.63 eV, against a bar of 0.40 and 1.31 for predicting no change", "least_change_taken_as_resolved": "0.65 eV"}, "hole barrier": {"bar": "missed, with an error in a change of substrate of 0.80 eV, against a bar of 0.40 and 1.71 for predicting no change", "least_change_taken_as_resolved": "0.8 eV"}}, "failed": {"a barrier's change between two metals on one substrate": "an error of 0.44 eV, against a bar of 0.40 and 0.38 for predicting no change", "work of separation": "an error in a change of 1.04 J/m², against a bar of 0.45 and 0.54 for predicting no change"}}, "known_limit": "Against measurements of liquid metals on crystals with a gap, this method's works of separation did worse than predicting no change. They are those of ideal, clean faces, and can be many times the measured ones, above all on diamond, SiC and nitrides. Our DFT code often warns that a k-mesh, which is shifted off Γ, lacks the crystal's symmetry. For 107 bulk crystals with that warning, the HSE06 gaps were within 0.1 eV of VASP's. Its effect on the slabs is untested.", "warnings": ["Nothing tests how far the two crystals would react in time, or whether this interface could be grown. Other faces, endings or oxygen contents can give very different values."], "caution": "Some of these results are doubtful; see the notes after them.", "substrate": {"formula": "AgAlSe2", "space_group": "I-42d", "lattice_lengths_A": [5.976, 5.976, 10.875], "face": "(101)", "cells_in_the_ending": 1, "outer_planes_before_relaxing": "Ag, Se at 0.7 Å, Ag at 1.3 Å, Se at 2.2 Å", "on_the_relaxed_bare_face": "each element's outermost atom lies at a depth of 0.0 Å for Se, 0.6 Å for Ag and 2.1 Å for Al", "hse06_gap_eV": 2.31, "r2scan_rvv10_gap_without_spin_orbit_coupling_eV": 1.78, "spin_orbit_coupling_included": true, "bare_ionisation_energy_eV": 6.17, "bare_electron_affinity_eV": 3.86}, "film": {"formula": "LaGa2", "space_group": "P6/mmm", "lattice_lengths_A": [4.283, 4.283, 4.457], "face": "(10-12)", "cells_in_the_ending": 1, "outer_planes_before_relaxing": "La, Ga at 0.6 Å, Ga at 1.3 Å, La at 1.9 Å", "on_the_relaxed_bare_face": "each element's outermost atom lies at a depth of 0.0 Å for La and 0.6 Å for Ga", "note": "The lattice lengths are the unstrained crystal's, and the bare levels the strained film's.", "bare_work_function_eV": 2.63}, "fit": "4 cells of LaGa₂(10-12) on 4 of AgAlSe₂(101), with [14-5-3] along [010], in 148.3 Å² and 212 atoms; the film is strained by +2.0% and −1.9% in the plane and +0.1% along its normal", "values": {"electron_barrier_eV": 0.45, "hole_barrier_eV": 1.86, "work_of_separation_J_per_m2": 1.75, "shortest_distance_across_A": 2.48, "interface_dipole_eV": -1.68}, "standard_errors": {}, "definitions": {"electron_barrier_eV": "The substrate's conduction edge less the Fermi level.", "hole_barrier_eV": "The Fermi level less the substrate's valence edge.", "work_of_separation_J_per_m2": "The energy to part the interface into two relaxed slabs, with the film still strained.", "shortest_distance_across_A": "The shortest distance between an atom of the substrate and one of the film.", "interface_dipole_eV": "How far joining raises the film's levels against the substrate's, from where a common vacuum level puts them."}, "search": ["the learned potential PET-MAD, with D3's dispersion, relaxed 128 placings of 4 pairs of endings, and has a work of separation of 1.73 J/m² for this one", "AgAlSe₂ ends, before relaxing and in one cell of its face, in Ag, Se at 0.7 Å, Ag at 1.3 Å, Se at 2.2 Å", "LaGa₂ ends, before relaxing and in one cell of its face, in La, Ga at 0.6 Å, Ga at 1.3 Å, La at 1.9 Å"], "other_endings": ["in the same DFT with AgAlSe₂ ending in Se, Al at 0.5 Å, Se at 1.1 Å, Al at 1.8 Å, which ranks 0.48 J/m² behind: electron barrier 0.45 eV, hole barrier 1.86 eV, dipole −1.90 eV and work of separation 1.27 J/m², with a bare ionisation energy of 6.39 eV for AgAlSe₂ and Ga–Al nearest across (its joined cell's furthest atom, of Al, moved 1.81 Å; less sure, for a rearranged joined cell)", "in the same DFT with LaGa₂ ending in Ga, Ga at 0.6 Å, La at 1.3 Å, Ga at 1.9 Å, which ranks 0.60 J/m² behind: electron barrier 0.90 eV, hole barrier 1.41 eV, dipole −0.72 eV and work of separation 1.15 J/m², with a bare work function of 4.04 eV for LaGa₂ and Ga–Se nearest across (its joined cell's furthest atom, of Ag, moved 2.76 Å; less sure, for a rearranged joined cell and the start of a reaction or of mixing)"], "bonding": "shortest distance across 2.48 Å (Ga–Ag, the film's atom first); contacts within 1.17 times their covalent radii and 0.7 Å of both atoms' shortest: Ga–Ag 8.1 per nm² at 2.48–3.11 Å, Ga–Se 0.7 per nm² at 2.57 Å, La–Se 8.8 per nm² at 2.87–3.61 Å, La–Ag 1.3 per nm² at 3.30 Å, La–Al 0.7 per nm² at 3.77 Å", "structure": {"cell_A": [[-11.952, 0.0, 0.0], [0.0, -12.409, 0.0], [0.0, 0.0, 46.08]], "symbols": "Se Al Se Al Se Ag Se Ag Se Al Se Al Se Ag Se Ag Se Al Se Al Se Ag Se Ag Se Al Se Al Se Ag Se Ag Se Al Se Al Se Ag Se Ag Se Al Se Al Se Ag Se Ag Se Al Se Al Se Ag Se Ag Se Al Se Al Se Ag Se Ag Se Al Se Al Se Ag Se Ag Se Al Se Al Se Ag Se Ag Se Al Se Al Se Ag Se Ag Se Al Se Al Se Ag Se Ag Se Al Se Al Se Ag Se Ag Se Al Se Al Se Ag Se Ag Se Al Se Al Se Ag Se Ag Se Al Se Al Se Ag Se Ag Ga Ga La Ga Ga La Ga Ga La Ga Ga La Ga Ga La Ga Ga La Ga Ga La Ga Ga La Ga Ga La Ga Ga La Ga Ga La Ga Ga La Ga Ga La Ga Ga La Ga Ga La Ga Ga La Ga Ga La Ga Ga La Ga Ga La Ga Ga La Ga Ga La Ga Ga La Ga Ga La Ga Ga La Ga Ga La Ga Ga La Ga Ga La Ga Ga La", "substrate_atoms": 128, "positions_from_the_learned_potential_A": [[-7.38, -5.68, 6.69], [-6.35, -3.95, 7.8], [-1.33, -1.84, 7.51], [-5.95, -0.06, 8.35], [-4.34, -4.32, 8.94], [-2.82, -2.23, 9.64], [-4.71, -0.51, 10.37], [-5.96, -4.8, 10.96], [-1.49, -2.8, 11.86], [-5.98, -0.99, 12.32], [-4.26, -5.28, 12.98], [-2.99, -3.37, 13.63], [-4.48, -1.57, 14.1], [-5.98, -5.76, 14.94], [-7.69, -3.85, 15.6], [-5.98, -1.93, 16.25], [-4.48, -6.12, 17.1], [-2.99, -4.32, 17.56], [-4.26, -2.41, 18.21], [-2.99, -0.5, 18.87], [-7.47, -4.89, 19.33], [-5.98, -2.88, 20.18], [-1.71, -0.97, 20.83], [-3.03, -5.2, 21.51], [-4.54, -3.19, 22.48], [-2.83, -1.56, 22.83], [-7.39, -5.84, 23.47], [-5.98, -4.06, 24.38], [-0.95, -2.08, 24.24], [-8.12, -5.76, 26.17], [-5.33, -2.23, 27.19], [-1.89, -2.62, 26.51], [-4.39, -11.88, 6.69], [-3.36, -10.16, 7.8], [-10.3, -8.04, 7.51], [-2.96, -6.27, 8.35], [-1.35, -10.52, 8.94], [-11.78, -8.43, 9.64], [-1.72, -6.72, 10.37], [-2.98, -11.0, 10.96], [-10.46, -9.0, 11.86], [-2.99, -7.2, 12.32], [-1.28, -11.49, 12.98], [0.0, -9.58, 13.63], [-1.49, -7.77, 14.1], [-2.99, -11.96, 14.94], [-4.7, -10.05, 15.6], [-2.99, -8.14, 16.25], [-1.49, -12.33, 17.1], [-11.95, -10.52, 17.56], [-1.28, -8.61, 18.21], [0.0, -6.7, 18.87], [-4.48, -11.1, 19.33], [-2.99, -9.08, 20.18], [-10.68, -7.17, 20.83], [-11.76, -11.68, 21.55], [-1.38, -9.6, 22.21], [-11.9, -7.78, 22.76], [-3.78, -12.01, 23.97], [-2.83, -9.73, 24.04], [-10.15, -8.21, 24.3], [-6.34, -12.34, 24.34], [-1.86, -9.25, 26.21], [-11.14, -8.99, 26.54], [-1.41, -5.68, 6.69], [-0.37, -3.95, 7.8], [-7.31, -1.84, 7.51], [-11.92, -0.06, 8.35], [-10.31, -4.32, 8.94], [-8.79, -2.23, 9.64], [-10.68, -0.51, 10.37], [-11.94, -4.8, 10.96], [-7.47, -2.8, 11.86], [0.0, -0.99, 12.32], [-10.24, -5.28, 12.98], [-8.96, -3.37, 13.63], [-10.46, -1.57, 14.1], [0.0, -5.76, 14.94], [-1.71, -3.85, 15.6], [-0.0, -1.93, 16.25], [-10.46, -6.12, 17.1], [-8.96, -4.32, 17.56], [-10.24, -2.41, 18.21], [-8.96, -0.5, 18.87], [-1.49, -4.89, 19.33], [0.0, -2.88, 20.18], [-7.69, -0.97, 20.83], [-8.86, -5.43, 21.41], [-10.34, -3.42, 22.16], [-8.98, -1.56, 22.79], [-1.39, -5.97, 23.53], [-11.78, -4.19, 23.89], [-7.65, -2.19, 24.69], [-3.39, -4.39, 24.93], [-10.77, -5.22, 25.82], [-10.9, -12.18, 26.23], [-10.37, -11.88, 6.69], [-9.34, -10.16, 7.8], [-4.32, -8.04, 7.51], [-8.94, -6.27, 8.35], [-7.33, -10.52, 8.94], [-5.8, -8.43, 9.64], [-7.7, -6.72, 10.37], [-8.95, -11.0, 10.96], [-4.48, -9.0, 11.86], [-8.96, -7.2, 12.32], [-7.25, -11.49, 12.98], [-5.98, -9.58, 13.63], [-7.47, -7.77, 14.1], [-8.96, -11.96, 14.94], [-10.68, -10.05, 15.6], [-8.96, -8.14, 16.25], [-7.47, -12.33, 17.1], [-5.98, -10.52, 17.56], [-7.25, -8.61, 18.21], [-5.98, -6.7, 18.87], [-10.46, -11.1, 19.33], [-8.96, -9.08, 20.18], [-4.7, -7.17, 20.83], [-5.67, -11.7, 21.62], [-7.3, -9.65, 22.1], [-6.08, -7.68, 22.7], [-10.21, -12.05, 23.65], [-8.78, -10.1, 23.9], [-4.5, -8.08, 24.41], [-2.36, -12.09, 26.41], [-7.3, -10.3, 25.78], [-5.3, -5.82, 26.22], [-8.82, -1.77, 39.39], [-11.15, -2.49, 38.86], [-11.94, -7.77, 38.69], [-9.77, -10.12, 37.86], [-0.09, -10.88, 37.23], [-9.89, -0.67, 36.65], [-1.69, -9.15, 36.39], [-3.83, -10.04, 35.48], [-10.63, -9.23, 34.82], [-8.35, -11.59, 34.24], [-10.58, -12.39, 33.6], [-2.34, -8.52, 32.96], [-0.16, -10.78, 32.44], [-2.33, -11.65, 31.65], [-9.01, -10.93, 31.17], [-0.87, -6.99, 30.49], [-8.95, -1.69, 29.78], [-0.98, -10.17, 29.04], [-10.5, -12.39, 28.73], [-0.89, -0.74, 28.22], [-10.58, -2.94, 27.53], [-5.83, -11.08, 39.39], [-8.16, -11.8, 38.86], [-8.95, -4.67, 38.69], [-6.79, -7.02, 37.86], [-9.05, -7.77, 37.23], [-6.91, -9.97, 36.65], [-10.65, -6.05, 36.39], [-0.85, -6.94, 35.48], [-7.64, -6.13, 34.82], [-5.36, -8.48, 34.24], [-7.59, -9.29, 33.6], [-11.31, -5.42, 32.96], [-9.12, -7.74, 32.36], [-11.23, -8.66, 31.41], [-6.03, -7.76, 31.13], [-9.86, -3.88, 30.56], [-6.0, -10.99, 29.62], [-9.79, -6.94, 29.05], [-7.63, -9.27, 28.82], [-10.0, -9.94, 28.52], [-7.53, -0.26, 27.44], [-2.84, -7.98, 39.39], [-5.17, -8.7, 38.86], [-5.97, -1.57, 38.69], [-3.8, -3.92, 37.86], [-6.06, -4.67, 37.23], [-3.92, -6.87, 36.65], [-7.67, -2.95, 36.39], [-9.81, -3.84, 35.48], [-4.65, -3.03, 34.82], [-2.37, -5.38, 34.24], [-4.6, -6.18, 33.6], [-8.32, -2.32, 32.96], [-6.15, -4.6, 32.45], [-8.3, -5.5, 31.61], [-3.09, -4.71, 31.09], [-6.86, -0.73, 30.69], [-3.01, -7.85, 29.69], [-6.77, -3.96, 29.2], [-4.57, -6.27, 28.71], [-6.9, -6.93, 28.12], [-4.76, -9.25, 27.24], [-11.81, -4.87, 39.39], [-2.18, -5.59, 38.86], [-2.98, -10.87, 38.69], [-0.81, -0.81, 37.86], [-3.07, -1.57, 37.23], [-0.93, -3.77, 36.65], [-4.68, -12.25, 36.39], [-6.82, -0.74, 35.48], [-1.66, -12.33, 34.82], [-11.34, -2.28, 34.24], [-1.62, -3.08, 33.6], [-5.33, -11.62, 32.96], [-3.16, -1.49, 32.48], [-5.28, -2.42, 31.58], [-0.07, -1.54, 31.18], [-3.89, -10.06, 30.52], [-0.03, -4.81, 29.64], [-3.82, -0.83, 29.28], [-1.61, -3.06, 28.99], [-3.67, -4.06, 27.79], [-1.49, -6.27, 27.07]], "relaxed_positions_A": [[-7.38, -5.68, 6.69], [-6.35, -3.95, 7.8], [-1.33, -1.84, 7.51], [-5.95, -0.06, 8.35], [-4.34, -4.32, 8.94], [-2.82, -2.23, 9.64], [-4.71, -0.51, 10.37], [-5.96, -4.8, 10.96], [-1.49, -2.8, 11.86], [-5.98, -0.99, 12.32], [-4.26, -5.28, 12.98], [-2.99, -3.37, 13.63], [-4.48, -1.57, 14.1], [-5.98, -5.76, 14.94], [-7.69, -3.85, 15.6], [-5.98, -1.93, 16.25], [-4.48, -6.12, 17.1], [-2.99, -4.32, 17.56], [-4.26, -2.41, 18.21], [-2.99, -0.5, 18.87], [-7.47, -4.89, 19.33], [-5.98, -2.88, 20.18], [-1.71, -0.97, 20.83], [-3.05, -5.17, 21.53], [-4.56, -3.16, 22.43], [-2.83, -1.58, 22.84], [-7.39, -5.9, 23.51], [-5.9, -4.13, 24.35], [-0.95, -2.1, 24.24], [-8.22, -5.89, 26.28], [-5.28, -2.23, 27.21], [-1.9, -2.51, 26.56], [-4.39, -11.88, 6.69], [-3.36, -10.16, 7.8], [-10.3, -8.04, 7.51], [-2.96, -6.27, 8.35], [-1.35, -10.52, 8.94], [-11.78, -8.43, 9.64], [-1.72, -6.72, 10.37], [-2.98, -11.0, 10.96], [-10.46, -9.0, 11.86], [-2.99, -7.2, 12.32], [-1.28, -11.49, 12.98], [0.0, -9.58, 13.63], [-1.49, -7.77, 14.1], [-2.99, -11.96, 14.94], [-4.7, -10.05, 15.6], [-2.99, -8.14, 16.25], [-1.49, -12.33, 17.1], [-11.95, -10.52, 17.56], [-1.28, -8.61, 18.21], [0.0, -6.7, 18.87], [-4.48, -11.1, 19.33], [-2.99, -9.08, 20.18], [-10.68, -7.17, 20.83], [-11.74, -11.69, 21.57], [-1.37, -9.61, 22.21], [-11.92, -7.77, 22.77], [-3.79, -12.02, 23.95], [-2.82, -9.76, 24.05], [-10.13, -8.25, 24.28], [-6.33, -12.43, 24.4], [-1.84, -9.3, 26.23], [-11.11, -9.0, 26.55], [-1.41, -5.68, 6.69], [-0.37, -3.95, 7.8], [-7.31, -1.84, 7.51], [-11.92, -0.06, 8.35], [-10.31, -4.32, 8.94], [-8.79, -2.23, 9.64], [-10.68, -0.51, 10.37], [-11.94, -4.8, 10.96], [-7.47, -2.8, 11.86], [0.0, -0.99, 12.32], [-10.24, -5.28, 12.98], [-8.96, -3.37, 13.63], [-10.46, -1.57, 14.1], [0.0, -5.76, 14.94], [-1.71, -3.85, 15.6], [0.0, -1.93, 16.25], [-10.46, -6.12, 17.1], [-8.96, -4.32, 17.56], [-10.24, -2.41, 18.21], [-8.96, -0.5, 18.87], [-1.49, -4.89, 19.33], [0.0, -2.88, 20.18], [-7.69, -0.97, 20.83], [-8.82, -5.46, 21.45], [-10.35, -3.45, 22.16], [-8.97, -1.6, 22.81], [-1.43, -5.99, 23.53], [-11.82, -4.22, 23.89], [-7.65, -2.29, 24.71], [-3.45, -4.38, 25.31], [-10.81, -5.26, 25.83], [-10.8, -12.09, 26.29], [-10.37, -11.88, 6.69], [-9.34, -10.16, 7.8], [-4.32, -8.04, 7.51], [-8.94, -6.27, 8.35], [-7.33, -10.52, 8.94], [-5.8, -8.43, 9.64], [-7.7, -6.72, 10.37], [-8.95, -11.0, 10.96], [-4.48, -9.0, 11.86], [-8.96, -7.2, 12.32], [-7.25, -11.49, 12.98], [-5.98, -9.58, 13.63], [-7.47, -7.77, 14.1], [-8.96, -11.96, 14.94], [-10.68, -10.05, 15.6], [-8.96, -8.14, 16.25], [-7.47, -12.33, 17.1], [-5.98, -10.52, 17.56], [-7.25, -8.61, 18.21], [-5.98, -6.7, 18.87], [-10.46, -11.1, 19.33], [-8.96, -9.08, 20.18], [-4.7, -7.17, 20.83], [-5.57, -11.77, 21.7], [-7.28, -9.71, 22.06], [-6.09, -7.72, 22.7], [-10.19, -12.08, 23.66], [-8.76, -10.14, 23.87], [-4.47, -8.11, 24.4], [-2.26, -12.03, 26.55], [-7.28, -10.34, 25.73], [-5.41, -5.94, 26.25], [-8.86, -1.72, 39.54], [-11.19, -2.44, 39.0], [-11.99, -7.72, 38.84], [-9.82, -10.07, 38.01], [-0.13, -10.82, 37.38], [-9.94, -0.61, 36.8], [-1.74, -9.1, 36.53], [-3.88, -9.99, 35.63], [-10.67, -9.18, 34.96], [-8.39, -11.53, 34.38], [-10.63, -12.33, 33.74], [-2.39, -8.47, 33.11], [-0.14, -10.8, 32.46], [-2.33, -11.62, 31.77], [-9.03, -10.88, 31.24], [-0.81, -7.03, 30.41], [-8.93, -1.69, 29.84], [-0.87, -10.13, 29.16], [-10.47, -12.42, 28.82], [-0.88, -0.74, 28.38], [-10.53, -2.95, 27.51], [-5.88, -11.02, 39.54], [-8.2, -11.74, 39.0], [-9.0, -4.61, 38.84], [-6.83, -6.96, 38.01], [-9.1, -7.72, 37.38], [-6.95, -9.92, 36.8], [-10.7, -5.99, 36.53], [-0.89, -6.89, 35.63], [-7.68, -6.07, 34.96], [-5.41, -8.43, 34.38], [-7.64, -9.23, 33.74], [-11.35, -5.36, 33.11], [-9.09, -7.71, 32.43], [-11.3, -8.56, 31.69], [-6.03, -7.73, 31.21], [-9.81, -3.91, 30.55], [-5.99, -10.99, 29.7], [-9.79, -7.0, 29.18], [-7.58, -9.25, 28.98], [-9.85, -10.04, 28.42], [-7.49, -0.25, 27.48], [-2.89, -7.92, 39.54], [-5.22, -8.64, 39.0], [-6.01, -1.51, 38.84], [-3.84, -3.86, 38.01], [-6.11, -4.62, 37.38], [-3.96, -6.82, 36.8], [-7.71, -2.89, 36.53], [-9.86, -3.79, 35.63], [-4.7, -2.97, 34.96], [-2.42, -5.33, 34.38], [-4.65, -6.13, 33.74], [-8.37, -2.26, 33.11], [-6.11, -4.61, 32.44], [-8.34, -5.44, 31.79], [-3.09, -4.7, 31.2], [-6.86, -0.71, 30.77], [-3.07, -7.81, 29.91], [-6.74, -3.97, 29.25], [-4.52, -6.29, 28.71], [-6.89, -6.95, 28.23], [-4.78, -9.3, 27.24], [-11.85, -4.82, 39.54], [-2.23, -5.54, 39.0], [-3.02, -10.82, 38.84], [-0.86, -0.76, 38.01], [-3.12, -1.51, 37.38], [-0.98, -3.71, 36.8], [-4.72, -12.2, 36.53], [-6.87, -0.68, 35.63], [-1.71, -12.28, 34.96], [-11.38, -2.22, 34.38], [-1.66, -3.03, 33.74], [-5.38, -11.57, 33.11], [-3.14, -1.49, 32.51], [-5.3, -2.38, 31.71], [-0.04, -1.53, 31.27], [-3.84, -10.08, 30.52], [-0.04, -4.76, 29.78], [-3.8, -0.83, 29.36], [-1.58, -3.05, 29.06], [-3.62, -4.04, 28.0], [-1.47, -6.3, 27.14]], "largest_force_eV_per_A": 0.023}, "notes_on_the_results": {"warnings": ["The joined cell has rearranged, moving an atom of Ag in AgAlSe₂ by 3.3 Å, and another search could end elsewhere.", "The crystals have begun to react or mix, and the values include that. These atoms have lost at least half of their shortest bonds to their own crystal, and are bonded to the other: 1 Se of AgAlSe₂ (from Ag to Ga) and 2 Ag of AgAlSe₂ (from Se to Ga)."]}, "run_times": ["structure search with the learned potential PET-MAD and D3 (212 atoms): 1,135 s on 16 vCPUs (AMD EPYC).", "r²SCAN+rVV10 potentials and edges of a bulk crystal in our DFT code (8 atoms): 6 s on 16 vCPUs (AMD EPYC).", "HSE06 band edges of a bulk crystal in our DFT code (8 atoms): 9 s on 16 vCPUs (AMD EPYC).", "r²SCAN+rVV10 relaxation of a slab in our DFT code, 8 runs (84 to 212 atoms): 141 to 3,703 s each on 16 vCPUs (AMD EPYC, Intel Xeon).", "r²SCAN+rVV10 single point of a slab in our DFT code, 3 runs (212 atoms): 660 to 777 s each on 60 vCPUs (AMD EPYC, Intel Xeon).", "r²SCAN+rVV10 single point of a slab in our DFT code, 4 runs (84 to 128 atoms): 216 to 330 s each on 16 vCPUs (AMD EPYC)."]}